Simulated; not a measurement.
{"film": "amorphous In–Ga–Zn oxide (In:Ga:Zn = 1:4:1)", "defect": "an added O₂ molecule", "series": "O₂ molecules in amorphous In–Ga–Zn oxide (In:Ga:Zn = 1:4:1), from site to site", "method": "Plane-wave PAW DFT in our DFT code, at the one k-point (¼, ¼, ¼) and at the film's own fixed lattice. r²SCAN found the structures, with the middle of a smooth cutoff at 330 eV in the searches and then at 540 eV. HSE06, DD-PBE0 and HISS are single points at those structures, at 510 eV. DD-PBE0 has 1/ε∞ = 0.294 of exact exchange, by the film's calculated ε∞, and HISS is a double range-separated hybrid. An even number of electrons was relaxed without spin, and then tested for a lower magnetic state in r²SCAN, but not in the hybrids. \"HSE06, relaxed\" is no single point, but has each structure converged again in HSE06. At each charge DFT relaxed starting structures about the site. Where a first round of those gave a form of the wanted sort, with an even number of electrons, a learned potential proposed more. The lowest form of that sort was taken, which needn't be the lowest in the cell. Where hops were searched, it then settled, step by step, into any lower minimum that it reaches with its charge kept, either over less than 0.2 eV or, if that minimum is no hop away, by a way no higher than its lowest hop. The film wasn't annealed about it. The two added O stay bonded: as a molecule at 0, a superoxide at −1 and a peroxide at −2. Unlike other even forms, the molecule was relaxed with spin, as a triplet, and has to keep at least 1.4 of its spin of 2 on its own atoms. Two separate added O may lie lower, and so may the charge −4, as two oxide ions. The first starts lay within about 3.5 Å of the chosen O, and were followed wherever they relaxed to. No dispersion correction was added, which would lower a molecule's energy in the film. Its turning and rattling are treated as harmonic vibrations, which is crude in a wide void. A hop moves the defect by over 1.5 Å, or changes which anions are bonded to each other. It keeps its charge all the way, and in r²SCAN has a barrier back of at least 0.15 eV. Ways on which the charge leaves for a band weren't aimed at, and don't count. A hop may only cross the void that it's in, and leaving that can take several times as much, so the lowest doesn't show how mobile it is. It starts beside its cell's widest void, so the barriers to leaving that are probably higher than those between narrower places. Only the triplet's moves to other voids were aimed at, and at most sites only to those in which the molecule has at least 1.6 of its spin. That shuts out narrow voids, and any where it shares its spin with the film's O. A way counts if it keeps 1.4 at every minimum, though it may have less at a saddle. Splitting, or bonding to the film's O as a singlet, may be easier. A hop's barrier is r²SCAN's highest saddle over the start, with no zero-point energy or correction for images. Where it has several, those within 0.1 eV of that one were tested too, and some lower ones, as where its prefactor is large. Its rate adds the waiting time over any of them that lengthens the wait by a quarter or more in some method. An untested one may still be the slowest. A rate is along that one way, and counts no time in any minimum but the start. A hop's end may fall further. A single hop may be undone, so these aren't the activation energies of diffusion. Climbing-image nudged elastic bands (NEBs) ran towards the likeliest neighbouring minima. A saddle was sought at each hump, and any that converged was relaxed down both sides, until saddles, or NEBs with no hump, joined the two ends, or a few rounds had run. The lowest hops found are given, with each sort of end in turn. Rates are from harmonic transition-state theory with quantum modes and no thermal expansion, times Skodje and Truhlar's tunnelling factor for a parabolic barrier. A prefactor is one saddle's rate divided by exp(−barrier/kT), so it includes the zero-point energy, which the barrier leaves out. Every method's rate has r²SCAN's prefactor, in which any other mode within 15 cm⁻¹ of zero counts as 15. The modes are the whole cell's, at the lower cutoff. Structures and charges are r²SCAN's. A way that was still unjoined after a few rounds of NEBs was dropped, unless those put it under every joined hop, in which case more were run. In, Ga and Zn count as bonded to O, F or N within 2.65, 2.35 and 2.5 Å, and to Cl within 0.35 more. Two anions are bonded within 2.1 Å, or 2.3 with Cl. A metal's count of O leaves out an added O₂. Its bond to O is broken or made if it passes that length by 0.15 Å on both sides.", "film's_making": "The film is modelled by 8 cubic, periodic and stoichiometric cells of 174 atoms, with no surface and no hydrogen of their own. A learned potential cooled each from a melt, at 10 K/ps from 1,900 to 700 K, at no pressure. r²SCAN relaxed the cells to zero pressure, though a cube keeps a shear stress of about 1 GPa, and aged them: it put a vacancy (neutral, and +2) or a proton at each O, or a hydride beside each metal atom, relaxed, undid that and relaxed again, and kept any form that was over 0.04 eV lower with no O–O or metal–metal bond. A wider search can still find lower ones. A sputtered or ALD film isn't made so, and its structure may differ.", "known_errors": "At 14 sites of seven such defects in two compositions, r²SCAN's search was repeated with about twice the starts and paths. Two, of F and Cl in an O's place, found lower starts and hadn't ended. Of the others' 14 lowest barriers, eight stayed within 0.05 eV, and six fell, by 3 to 23%, so a lower hop is often missed. Converged again in cells four times as large, in r²SCAN at the lower cutoff, 13 barriers moved by 0.06 eV (root mean square; 4% of their mean), and one of them by about 20%. Another, which moves 26 atoms, didn't converge there. At the same structures, 94 r²SCAN barriers, none of them O₂'s, differed in VASP by 0.05 eV (root mean square; 4% of their mean), and the oxide ion's by 9%. Against the RPA at the same structures, 131 barriers of F, Cl, N₂ and the oxide ion differed by 8% in r²SCAN, 4% in HSE06, 5% in DD-PBE0 and 14% in HISS (root mean squares, over their mean of 1.3 eV). These defects' prefactors weren't tested, and nor was the harmonic approximation.", "lab_check": "We know of no measured barrier or rate that is surely this defect's, so these values are unchecked.", "cell": {"atoms": "In12 Ga48 Zn12 O102", "side_Å": 12.8, "film's_density_g/cm³": 5.53}, "site": "cell 8, site 129, an O that was chosen beside its cell's widest void", "charges": [{"charge": "0", "start": {"it_is": "a triplet O₂ molecule", "bonds": ["O–O at 1.209 Å"], "its_anions": [{"atom": "O", "its_metals_(and_how_many_O_each_has)": "none", "Bader_charge_e": -0.04, "spin": 0.92}, {"atom": "O", "its_metals_(and_how_many_O_each_has)": "In at 2.62 Å (5 O)", "Bader_charge_e": -0.09, "spin": 0.89}]}, "other_charges'_lowest_forms,_with_electrons_at_the_conduction_edge": {"−1": {"away_Å": 4.6, "over_this_start,_with_that_move_but_no_barrier_eV": {"r²SCAN": -1.01, "HSE06": -1.28, "DD-PBE0": -1.8, "HISS": -1.93, "HSE06, relaxed": -1.29}}, "−2": {"away_Å": 4.7, "over_this_start,_with_that_move_but_no_barrier_eV": {"r²SCAN": -1.66, "HSE06": -2.12, "DD-PBE0": -3.09, "HISS": -3.13, "HSE06, relaxed": -2.16}}}, "search": "12 relaxations at neighbouring places, 16 NEBs and 17 saddles, some of which may be the same", "hops": [{"hop": "O₂ moves to another place", "its_move_Å": 5.21, "saddles_on_the_way": 2, "film's_change": {"furthest_move": "O by 5.48 Å", "move_over_0.5_Å": "5 O, 3 Ga and 1 Zn", "bonds_broken": "5 Ga–O and 1 Zn–O", "bonds_made": "2 Ga–O and 1 Zn–O"}, "saddle": {"its_unstable_mode_moves_most": "O", "bonds": ["O–O at 1.225 Å"], "its_anions": [{"atom": "O", "its_metals_(and_how_many_O_each_has)": "none", "Bader_charge_e": -0.1, "spin": 0.84}, {"atom": "O", "its_metals_(and_how_many_O_each_has)": "none", "Bader_charge_e": -0.14, "spin": 0.81}], "atoms_within_3.5_Å_of_the_moving_O_xyz": "O 0.00 0.00 0.00; O 0.95 0.76 -0.15; O -0.08 -0.31 2.30; Ga 0.56 -0.58 -2.26; O -1.23 -0.84 -1.93; O -1.14 2.11 -0.90; O 1.87 -1.31 -1.17; Ga -1.75 0.34 1.89; Ga 1.36 0.97 2.18; Ga -2.31 0.66 -1.36; O -2.79 0.14 0.36; O 0.92 2.53 1.30; O 0.90 1.17 -2.65; Zn -1.84 -2.46 -0.65; Ga 1.37 -2.84 -0.17; O 2.95 0.39 1.38; Ga -0.74 3.18 0.51; O -1.54 2.20 2.12; O -0.14 -3.27 -1.17", "imaginary_wavenumber_cm⁻¹": 110}, "end": {"it_is": "a triplet O₂ molecule", "bonds": ["O–O at 1.237 Å"], "its_anions": [{"atom": "O", "its_metals_(and_how_many_O_each_has)": "none", "Bader_charge_e": -0.11, "spin": 0.85}, {"atom": "O", "its_metals_(and_how_many_O_each_has)": "Ga at 2.33 Å (4 O)", "Bader_charge_e": -0.17, "spin": 0.75}]}, "end_over_the_start_eV": {"r²SCAN": 1.28, "HSE06": 1.33, "DD-PBE0": 1.28, "HISS": 1.06, "HSE06, relaxed": 1.28}, "barrier_eV": {"r²SCAN": 1.89, "HSE06": 1.91, "DD-PBE0": 1.88, "HISS": 1.77, "HSE06, relaxed": 1.88}, "barrier's_range_across_methods": {"eV": 0.14, "percent_of_their_mean": 8}, "zero-point_change_eV": 0.07, "rates": {"100 °C": {"prefactor_THz": 0.13, "log10_of_the_rate_per_second": {"r²SCAN": -14.4, "HSE06": -14.7, "DD-PBE0": -14.3, "HISS": -12.7, "HSE06, relaxed": -14.3}, "range_in_decades": 1.9}, "250 °C": {"prefactor_THz": 0.19, "log10_of_the_rate_per_second": {"r²SCAN": -6.9, "HSE06": -7.1, "DD-PBE0": -6.8, "HISS": -5.7, "HSE06, relaxed": -6.8}, "range_in_decades": 1.4}, "400 °C": {"prefactor_THz": 0.22, "log10_of_the_rate_per_second": {"r²SCAN": -2.8, "HSE06": -2.9, "DD-PBE0": -2.7, "HISS": -1.9, "HSE06, relaxed": -2.7}, "range_in_decades": 1.1}}}], "barriers_of_the_other_hops_that_were_found,_in_r²SCAN_at_the_lower_cutoff_eV": [2.11], "notes": ["In r²SCAN, HSE06, DD-PBE0, HISS and relaxed HSE06, another charge's lowest form lies under the top of every hop that was found, so it may sooner change its charge in a film that has free electrons. Doing so in place may take more."]}], "note_on_the_runs": "A run of rough relaxations has up to four, with the time of all and the steps of the longest.", "run_times": ["rough r²SCAN relaxations of a search, in our DFT code, 3 runs (176 atoms): 1,100 to 1,259 s each on 8 vCPUs (AMD EPYC).", "rough r²SCAN bands, with their saddles and descents, in our DFT code, 16 runs (176 atoms): 642 to 15,698 s each on 8 vCPUs (AMD EPYC, AMD EPYC 9755, Intel Xeon).", "r²SCAN saddle search and single point, in our DFT code (176 atoms): 602 s on 16 vCPUs (Intel Xeon).", "single points in HSE06, DD-PBE0, HISS, with the search for lower states, in our DFT code, 2 runs (176 atoms): 227 to 353 s each on one H100.", "HSE06 saddle search and single point, in our DFT code (176 atoms): 214 s on one H100.", "r²SCAN relaxation and single point, in our DFT code (176 atoms): 404 s on 16 vCPUs (AMD EPYC).", "HSE06 relaxation and single point, in our DFT code (176 atoms): 93 s on one H100.", "the whole cell's rough r²SCAN force constants, by finite differences, in our DFT code, 2 runs (176 atoms): 316 to 327 s each on one H100."]}